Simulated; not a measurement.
{"reaction": "Pt(CH3)2 + H2O → PtH(CH3)2(OH)", "what": "Oxidative addition in the gas: the metal inserts into the O–H bond of H2O.", "about": "One reaction of two uncharged molecules in the gas. The first is a precursor for atomic layer or chemical vapour deposition, a fragment of one or the product of its earlier exchanges, and the other a co-reactant, etchant, by-product or radical that it may meet. Such reactions run where doses overlap, and are only analogues of those on a surface. The reaction was listed by rule, so the same pair may react faster in another way, and its molecules may never have been made. Each is taken as a monomer, though some, such as BH3 and many of Al's, dimerise. Formulas show which atoms are joined, and no multiple bonds.", "method": {"program": "PySCF 2.15.1, in Gaussian basis sets with density fitting. Elements beyond Kr have scalar-relativistic core potentials, and lighter ones no relativity.", "search": "The learned potential OrbMol-v2 searched each molecule's shapes, conformers and spins. It sought the path from random guesses with the bonds half made, and by drawing the free molecules together, and followed each saddle down on both sides. Isomers of one complex are taken to interconvert freely.", "structures": "The lowest few forms of each molecule and the lowest path's saddles were relaxed in ωB97X-D3(BJ), in def2-TZVP with def2-SVP on C and H. So were that path's intermediates, and the reactants' complex and the deepest one where the potential binds them by over 34 kJ/mol, in one whole spin. That functional also gave the harmonic vibrations (by finite differences), the dipoles, the Mayer bond orders and the Hirshfeld charges, whose free atoms are spherical, spin-restricted Hartree–Fock ones.", "energies": "Single points on those structures in def2-TZVPD, with no counterpoise correction. ωB97M-V is the main method, and each molecule has the spin that is lowest in it. Open shells are unrestricted, and so is a singlet saddle, pair's complex or molecule with a partly filled d shell, where ωB97X-D3(BJ) finds that lower. Those states were tested for stability only in that functional, from which the others start. The d⁰ molecules of Cr, Ru and Os were tested too, unless a doubt says otherwise, but are taken as open shells only where all four functionals prefer that by 8 kJ/mol or more, since exact exchange favours it. Other singlet molecules are restricted and untested. r²SCAN has no exact exchange, and usually puts barriers too low. Spin–orbit coupling is left out, but for the levels of free O, OH and halogen atoms, which are from separate first-order PBE0 runs in our DFT code.", "CCSD(T)": "On restricted Hartree–Fock orbitals with a frozen core, in def2-TZVPP, plus MP2's change on going to def2-QZVPP. It isn't extrapolated to a complete basis. Transition metals' outer s and p shells, and the d shells of Ga to Br and In to I, are correlated in these valence bases with no counterpoise correction, which overbinds their saddles and complexes (by up to 26 kJ/mol, or 39%, in a few tests in MP2).", "thermal_terms": "Ideal gases at 1 bar, of rigid rotors with unscaled harmonic vibrations, each in one conformer. The entropy of modes under about 100 cm⁻¹ is damped by Grimme's formula. All the methods share these terms.", "rates": "Transition-state theory from the free reactants over each saddle, with Eckart's tunnelling. That is in series with their meeting, as hard spheres 5 Å across, and with the products' parting, by detailed balance with such a meeting (or for a single product, with its falling apart at kT/h). They're forward rates, in the limit of high pressure, with any complex in a steady state. An error of 10 kJ/mol changes one eightfold at 300 °C. The shared entropies' error can be tenfold too, and isn't in the spread."}, "known_errors": ["Against measurements on small molecules, ωB97M-V missed three of our five marks. Its reaction enthalpies are off by 7 kJ/mol on average (8%) in 27 cases with no transition metal, which passed, and by 20 (24%) in 14 with one, which missed. Its 16 rates of abstraction are off threefold on average, which passed. Its 12 other rates are off twentyfold, and their changes between like cases by 106%, which missed. The worst are its only two of transition metals: Ti(NMe2)4 with NH3 is ten million times too slow, for no known reason, and Fe(CO)4 with H2, which changes spin, 20,000 times too fast. Its 20 activation energies are off by 7 kJ/mol (42%), which missed. In that order CCSD(T), which lacks that Ti case, is off by 6%, 16%, elevenfold, eightfold and 21%. Four more cases have no calculated rate. Nearly all the rates are of silanes and germanes, and none is of Mo, W, Ru, Rh or Ir, nor of an exchange between centres, a silylation, an addition to an oxo or a transfer of O.", "In 47 random cases with a rate, most of them small, a separate search from other random starts gave one over ten times higher in 1 (2%), by 300,000 times, and over ten times lower in 2.", "DFT refines only the potential's lowest saddle for a stage, unless that fails. "], "molecules": {"Pt(CH3)2": {"spin": "singlet", "charges_e": ["Pt +0.17"], "dipole_D": 0.38, "symmetry_number": 2}, "H2O": {"spin": "singlet", "reacting_bonds": ["O–H 0.96 Å, order 1.00"], "dipole_D": 2.05, "symmetry_number": 2}, "PtH(CH3)2(OH)": {"spin": "singlet", "reacting_bonds": ["Pt–O 1.96 Å, order 0.75", "Pt–H 1.53 Å, order 0.84"], "charges_e": ["Pt +0.45"], "dipole_D": 2.4, "symmetry_number": 1}}, "the_parted_bond_in_the_product": "O–H 3.34 Å, order 0.07", "reaction_enthalpy_at_298_K_kJ_mol": {"ωB97M-V": 6.6, "PW6B95-D3(BJ)": 15.6, "PBE0-D3(BJ)": 6.4, "r²SCAN-D4": -14.2, "CCSD(T)": -0.9, "range": "29.8 kJ/mol, 341% of their mean size", "signs": "differ"}, "of_which_zero_point_kJ_mol": 6.9, "reaction_entropy_at_298_K_J_mol_K": -140.2, "ωB97M-V_reaction_free_energy_at_1_bar_kJ_mol": {"100 °C": 59.0, "200 °C": 73.2, "300 °C": 87.2, "400 °C": 101.1}, "paths": [{"whole_spin": "singlet", "tries": 192, "path": "The lowest found. A lower one may exist.", "stages": [{"saddle_between": "the reactants' complex and the product, by descents in DFT", "imaginary_mode_cm-1": "896i", "enthalpy_over_the_free_reactants_at_298_K_kJ_mol": {"ωB97M-V": 74.5, "PW6B95-D3(BJ)": 78.1, "PBE0-D3(BJ)": 68.9, "r²SCAN-D4": 46.9, "CCSD(T)": 67.7, "range": "31.2 kJ/mol, 46% of their mean size", "signs": "agree"}, "of_which_zero_point_kJ_mol": -1.4, "entropy_at_298_K_J_mol_K": -140.8, "parting": ["O–H 1.61 Å, order 0.22"], "forming": ["Pt–O 2.08 Å, order 0.55", "Pt–H 1.54 Å, order 0.79"], "charge_on_the_first_reactants_atoms_e": 0.21, "structure_Å": "Pt 0.00 0.00 0.00; C 0.80 -0.68 -1.74; H -0.02 -0.99 -2.42; H 1.43 0.04 -2.28; H 1.41 -1.57 -1.53; C 1.69 1.00 0.36; H 1.57 1.59 1.28; H 1.94 1.66 -0.48; H 2.49 0.25 0.50; O -1.09 0.62 1.66; H -0.87 1.26 0.19; H -0.59 1.24 2.21"}], "lowest_complexes_found": [{"what": "the reactants' complex", "enthalpy_over_the_free_reactants_at_298_K_kJ_mol": {"ωB97M-V": -54.0, "PW6B95-D3(BJ)": -44.7, "PBE0-D3(BJ)": -47.8, "r²SCAN-D4": -50.2, "range": "9.3 kJ/mol, 19% of their mean size", "signs": "agree"}, "entropy_at_298_K_J_mol_K": -127.9, "parting": ["O–H 0.97 Å, order 0.97"], "forming": ["Pt–O 2.28 Å, order 0.21", "Pt–H 2.72 Å, order 0.00"], "charge_on_the_first_reactants_atoms_e": -0.16}]}], "rates": {"°C": [100, 200, 300, 400], "log10_rate_constant_cm3_per_molecule_and_s": {"ωB97M-V": [-23.9, -21.6, -20.1, -18.9], "PW6B95-D3(BJ)": [-24.5, -22.0, -20.4, -19.2], "PBE0-D3(BJ)": [-23.2, -21.0, -19.5, -18.5], "r²SCAN-D4": [-20.1, -18.6, -17.5, -16.8], "CCSD(T)": [-23.0, -20.9, -19.4, -18.4], "range": [4.4, 3.4, 2.9, 2.4]}, "ωB97M-V_log10_chance_per_collision": [-14.7, -12.4, -10.9, -9.8], "ωB97M-V_limited_at_300_°C_by": "a saddle", "ωB97M-V_tunnelling_factor_at_the_highest_saddle": [1.7, 1.4, 1.3, 1.2]}, "doubts": ["A single product has to lose its energy in collisions, so at a reactor's low pressure the rate can be far lower, or the product may fall apart in another way."], "run_times": ["search over shapes, conformers and spins, with the learned potential OrbMol-v2, 3 runs (3 to 12 atoms): 13 to 36 s each on 4 vCPUs (Intel Xeon).", "ωB97X-D3(BJ) relaxations and vibrations, and single points in four functionals, in PySCF, 2 runs (9 to 12 atoms): 113 to 381 s each on 8 vCPUs (AMD EPYC).", "ωB97X-D3(BJ) relaxations and vibrations, and single points in four functionals, in PySCF (3 atoms): 18 s on 4 vCPUs (AMD EPYC).", "search for a reaction's path, with the learned potential OrbMol-v2, 2 runs (12 atoms): 159 to 360 s each on 16 vCPUs (AMD EPYC).", "ωB97X-D3(BJ) saddle search and vibrations, and single points in four functionals, in PySCF (12 atoms): 865 s on 4 vCPUs (Intel Xeon).", "ωB97X-D3(BJ) relaxation of a complex, its vibrations, and single points in four functionals, in PySCF (12 atoms): 441 s on 4 vCPUs (Intel Xeon).", "CCSD(T) in a triple-zeta basis, and MP2 in that and a quadruple-zeta one, in PySCF, 3 runs (9 to 12 atoms): 255 to 810 s each on 8 vCPUs (AMD EPYC, Intel Xeon).", "CCSD(T) in a triple-zeta basis, and MP2 in that and a quadruple-zeta one, in PySCF (3 atoms): 5 s on 4 vCPUs (AMD EPYC)."]}